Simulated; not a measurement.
{"property": "cleavage with guests", "host": "AlN", "host_structure": "wurtzite", "plane": "(1 0 -1 0)", "guest": "Ca on Al sites", "coverage": "1.62 per nm², which is 1 in 4 of the plane's own cells", "series": ["The cleavage of wurtzite AlN on (1 0 -1 0), with guests on Al sites, 1 in 4 cells", "The cleavage of wurtzite AlN on (1 0 -1 0), with Ca on Al sites"], "definition": "The guests lie in an ordered sheet at the cut. The work of separation is the energy to part the crystal at a cut, per unit area, and so is the sum of the two new faces' energies. The rigid one moves the two sides apart with no atom relaxed, and the traction is its slope with the opening. The relaxed work's change for each guest is the guest's energy on the new face less that in the crystal, which is the segregation energy in Rice and Wang's theory of embrittlement. A negative one weakens the crystal. The number of guests is fixed, as in a fast fracture, and every cell is neutral. The relaxed work takes them from their lowest form in the crystal to their lowest on a face, and the rigid one parts the crystal as it has relaxed around them. The rigid values are those of one cut. The cut one layer further along, or one that leaves the guests on the other half, can be weaker. Other defects of the same atoms in the crystal, such as an interstitial guest beside a vacancy, weren't searched, and may be lower. The z axis is the plane's normal, so a slab's upper face is (1 0 -1 0).", "method": "r²SCAN in VASP 6.6.1 (a patched build), on 64 sites that are 10.8 Å thick, in a cell of 7.96 × 7.96 Å at 77°, with about 12.5 Å of vacuum once they're apart. The learned potential PET-MAD ranked the plane's cuts, of which r²SCAN's lowest was taken, and searched the clean faces for a reconstruction in this cell. It then relaxed the guest from the faces' outermost Al sites, and from each sort of Al site in the crystal, in 87 relaxations. r²SCAN relaxed the lowest forms, and every value and structure here is DFT's. In the crystal the plane's lattice and the cell's lean were held, and its height relaxed on the coarser mesh, so the traction at no opening isn't quite zero. Moments were tried with the guest in the crystal and on a face. Proposed forms in which a layer peels off were left out, since in a metastable crystal they begin another phase. So were clean faces on which the search's heat or hard shakes had put an atom on another element's site, or sunk one metal below another, which takes diffusion. The slab's middle, with 16 of its atoms, was held as in the crystal. The rest was relaxed on 8 k-points, and the energy is on 25 k-points, with Gaussian smearing of 0.1 eV and, where its faces differ, a dipole correction. A relaxation had that only if the slab has a gap and its two vacuum levels differ by over 1 eV. The closed cell has the same points in the plane, and its cut was opened by lengthening its third vector, with fewer points along that as it opens. All values are from plane waves to 600 eV and the PAW datasets Al, N_GW_new and Ca_sv_GW. Stresses were corrected for the basis's Pulay stress. Moments, parallel on each face, were tried on the atoms that lose bonds, in the rigid cut and in any low slab with a gap under 0.6 eV. A magnetic state is given if it's over 4 meV lower, so where moments are just setting in, a traction can be too high by a few per cent of the peak. PBEsol and r²SCAN+rVV10 repeated the key energies, and the traction at r²SCAN's peak, as single points on its structures, strained to their own lattices, but for r²SCAN+rVV10, which is on r²SCAN's. HSE06 repeated the relaxed work on the unstrained structures and 4 k-points, with r²SCAN's change to the finer mesh added. The other functionals had the starting moments of r²SCAN's magnetic states, and tried no others. Bader's charges are from critic2. Neighbours are listed out to 2.30 Å, or to 1.22 times the nearest one's distance if that is more, and gaps are those on the k-mesh. There is no spin–orbit coupling, zero-point motion or temperature.", "known_errors": "Values of this sort haven't been checked against measurements. In a few tests, a finer k-mesh, a thicker slab or single points in a second code, our DFT code, moved a guest's change in the relaxed work by about 0.01 eV, or under 1% of its cell's work. A harder search of 9 random cases moved none by over 0.01 eV. Those forms are included, but a face, or a guest on a site, may have a lower one too. The changes in the rigid work and the traction depend far more on the guest's form, and on how it lies to the cut: with N in AlN, two equally low forms give the first as 0.0 and −1.0 eV. ", "doubts": ["Some of these results are doubtful; see the notes after them."], "change_in_the_relaxed_work_eV_per_guest": {"r2SCAN": -3.6, "PBEsol": -3.17, "r2SCAN+rVV10": -3.64, "HSE06": -3.95}, "agreement_on_that_change": "The methods agree on the sign. They span 0.78 eV, or 22% of their mean size.", "change_in_the_relaxed_work_percent": {"r2SCAN": -19.3, "PBEsol": -17.4, "r2SCAN+rVV10": -18.0, "HSE06": -21.9}, "change_in_the_rigid_work_eV_per_guest": {"r2SCAN": -2.32, "PBEsol": -2.03, "r2SCAN+rVV10": -2.33}, "change_in_the_peak_traction_percent": {"r2SCAN": -9.2, "PBEsol": -8.8, "r2SCAN+rVV10": -9.0}, "agreement_on_the_traction's_change": "The methods agree on the sign. They span 0.4 percentage points, or 4% of their mean size.", "relaxed_work_of_separation_J_per_m2": {"with_guests": {"r2SCAN": 3.91, "PBEsol": 3.87, "r2SCAN+rVV10": 4.3, "HSE06": 3.65}, "clean": {"r2SCAN": 4.84, "PBEsol": 4.69, "r2SCAN+rVV10": 5.24, "HSE06": 4.67}}, "peak_traction_GPa": {"with_guests": {"r2SCAN": 40.4, "PBEsol": 38.4, "r2SCAN+rVV10": 41.3}, "clean": {"r2SCAN": 44.5, "PBEsol": 42.1, "r2SCAN+rVV10": 45.3}}, "cut": {"bonds_broken_in_the_cell": "8 Al–N of 1.89 Å", "outermost_atoms": "4 Al + 4 N on both faces", "gap_between_its_atomic_planes_ang": 1.79}, "perfect_crystal_r2SCAN": {"space_group": "P6_3mc (186)", "conventional_cell_to_which_the_indices_refer": {"a_ang": 3.105, "c_ang": 4.975, "gamma": 120.0}, "gap_eV": 4.93, "atoms": [{"element": "Al", "neighbours_ang": "3 N at 1.887, 1 N at 1.899", "bader_charge_e": 2.41}, {"element": "N", "neighbours_ang": "3 Al at 1.887, 1 Al at 1.899", "bader_charge_e": -2.41}]}, "guest_in_the_crystal_r2SCAN": {"distance_from_the_cut's_middle_ang": 0.9, "neighbours_ang": "3 N at 2.196, 1 N at 2.246", "bader_charge_e": 1.42, "moment_muB": 0.04, "expansion_along_the_normal_ang": 0.12, "gap_eV": 0.0, "starts_on_the_coarser_mesh": [{"start": "one of the search's", "energy_eV": 0.09, "distance_from_the_cut's_middle_ang": 0.9, "neighbours_ang": "3 N at 2.196, 1 N at 2.252"}, {"start": "a trial of moments on every atom", "ended": "as the one given"}, {"start": "a shake of the best", "energy_eV": 0.0}], "structure": {"cell_ang": [[6.21, -4.975, 0.0], [6.21, 4.975, 0.0], [0.0, 0.0, 10.874]], "atoms_ang": ["Al 0.000 -0.038 0.916", "N 0.000 -1.945 0.926", "Al 1.564 -2.473 1.827", "N 1.580 -4.356 1.836", "Al 1.550 0.014 3.629", "N 1.545 -1.884 3.617", "Al 3.080 -2.481 4.527", "N 3.107 -4.375 4.532", "Al 3.104 0.009 6.329", "N 3.074 -1.884 6.297", "Al 4.613 -2.479 7.195", "N 4.652 -4.384 7.255", "Al 4.610 0.067 9.023", "N 4.393 -1.780 8.893", "N 6.210 -4.618 9.978", "Al 3.099 0.018 0.909", "N 3.114 -1.887 0.902", "Al 4.640 -2.478 1.881", "N 4.663 -4.384 1.825", "Al 4.651 0.007 3.629", "N 4.633 -1.891 3.670", "Al 6.210 -2.470 4.539", "N 6.210 -4.370 4.539", "Al 6.210 0.013 6.332", "N 6.210 -1.895 6.348", "Al 7.806 -2.479 7.195", "N 7.767 -4.384 7.255", "Al 7.809 0.067 9.023", "N 8.027 -1.780 8.893", "Al 9.355 -2.478 9.970", "N 9.287 -4.364 9.983", "Al 6.210 0.057 0.973", "N 6.210 -1.787 1.219", "Al 7.780 -2.478 1.881", "N 7.756 -4.384 1.825", "Al 7.769 0.007 3.629", "N 7.787 -1.891 3.670", "Al 9.339 -2.481 4.527", "N 9.313 -4.375 4.532", "Al 9.315 0.009 6.329", "N 9.346 -1.884 6.297", "Al 10.874 -2.470 7.225", "N 10.867 -4.356 7.218", "Al 10.867 -0.041 9.054", "N 10.891 -1.945 9.039", "Al 12.419 -2.487 9.982", "N 12.419 -4.450 9.978", "Al 9.320 0.018 0.909", "N 9.306 -1.887 0.902", "Al 10.855 -2.473 1.827", "N 10.839 -4.356 1.836", "Al 10.870 0.014 3.629", "N 10.875 -1.884 3.617", "Al 12.419 -2.475 4.526", "N 12.419 -4.380 4.526", "Al 12.419 0.018 6.341", "N 12.419 -1.879 6.322", "Al 13.965 -2.470 7.225", "N 13.971 -4.356 7.218", "Al 13.972 -0.041 9.054", "N 13.948 -1.945 9.039", "Al 15.484 -2.478 9.970", "N 15.552 -4.364 9.983", "Ca 6.210 -2.372 9.979"]}}, "guest_on_a_face_r2SCAN": {"face": "upper", "height_over_the_host's_outermost_atom_ang": 0.63, "neighbours_ang": "2 N at 2.260, 1 N at 2.341, 1 N at 2.683", "bader_charge_e": 1.52, "moment_muB": 0.0, "slab_gap_eV": 1.43, "ionisation_energy_of_the_highest_filled_level_which_may_be_a_surface_state_eV": {"upper_face": 4.41, "lower_face": 5.98}, "moment_muB_per_cell": 1.0, "starts_on_the_coarser_mesh": [{"start": "one of the search's", "energy_eV": 0.89, "face": "upper", "height_over_the_host's_outermost_atom_ang": 0.5, "neighbours_ang": "2 N at 2.296, 1 N at 2.345"}, {"start": "one of the search's", "energy_eV": 0.63, "face": "upper", "height_over_the_host's_outermost_atom_ang": 0.65, "neighbours_ang": "2 N at 2.275, 1 N at 2.303, 1 N at 2.736"}, {"start": "a trial of moments", "energy_eV": 0.4, "face": "upper", "height_over_the_host's_outermost_atom_ang": 0.51, "neighbours_ang": "1 N at 2.294, 2 N at 2.313", "moment_muB": 0.0}, {"start": "a trial of moments", "ended": "as the one given"}, {"start": "a shake of the best", "energy_eV": 0.0}], "structure": {"cell_ang": [[6.21, -4.975, 0.0], [6.21, 4.975, 0.0], [0.0, 0.0, 21.5]], "atoms_ang": ["Al -0.001 0.867 6.568", "N -0.001 -2.380 6.311", "Al 1.552 -1.790 7.028", "N 1.552 -4.872 7.105", "Al 1.552 -0.028 9.018", "N 1.551 -1.898 8.985", "Al 3.104 -2.476 9.835", "N 3.104 -4.375 9.835", "Al 3.104 0.011 11.628", "N 3.104 -1.887 11.628", "Al 4.675 -2.484 12.530", "N 4.662 -4.389 12.524", "Al 4.616 -0.019 14.343", "N 4.565 -1.868 14.289", "N 6.209 -4.380 15.177", "Al 3.104 0.867 6.568", "N 3.104 -2.380 6.311", "Al 4.657 -1.790 7.028", "N 4.657 -4.872 7.105", "Al 4.657 -0.030 9.019", "N 4.657 -1.900 8.984", "Al 6.209 -2.476 9.835", "N 6.209 -4.375 9.835", "Al 6.209 0.011 11.628", "N 6.209 -1.887 11.628", "Al 7.744 -2.484 12.530", "N 7.756 -4.389 12.524", "Al 7.802 -0.019 14.343", "N 7.853 -1.868 14.289", "Al 9.342 -2.634 14.902", "N 9.316 -4.377 15.188", "Al 6.209 0.867 6.569", "N 6.209 -2.380 6.310", "Al 7.762 -1.790 7.028", "N 7.762 -4.872 7.105", "Al 7.762 -0.030 9.019", "N 7.762 -1.900 8.984", "Al 9.314 -2.476 9.835", "N 9.314 -4.375 9.835", "Al 9.314 0.011 11.628", "N 9.314 -1.887 11.628", "Al 10.866 -2.479 12.469", "N 10.867 -4.365 12.506", "Al 10.848 0.024 14.370", "N 10.913 -1.894 14.335", "Al 12.419 -2.733 14.927", "N 12.419 -4.497 15.183", "Al 9.314 0.867 6.568", "N 9.314 -2.380 6.311", "Al 10.867 -1.790 7.028", "N 10.866 -4.872 7.105", "Al 10.866 -0.028 9.018", "N 10.867 -1.898 8.985", "Al 12.419 -2.476 9.835", "N 12.419 -4.375 9.835", "Al 12.419 0.011 11.628", "N 12.419 -1.887 11.628", "Al 13.972 -2.479 12.469", "N 13.971 -4.365 12.506", "Al 13.990 0.024 14.370", "N 13.925 -1.894 14.335", "Al 15.496 -2.634 14.902", "N 15.522 -4.377 15.188", "Ca 6.209 -2.128 15.817"]}}, "clean_slab_r2SCAN": {"slab_gap_eV": 3.51, "ionisation_energy_of_the_highest_filled_level_which_may_be_a_surface_state_eV": 5.92, "largest_move_from_the_crystal's_sites_ang": 0.91}, "rigid_opening_with_guests_r2SCAN": {"columns": ["opening_ang", "energy_J_per_m2", "traction_GPa", "gap_eV", "largest_moment_muB"], "rows": ["0 | 0.0 | 0.0 | 0.0 | 0.17", "0.25 | 0.531 | 34.8 | 0.0 | 0.14", "0.45 | 1.302 | 40.4 | 0.0 | 0.21", "0.65 | 2.094 | 38.2 | 0.0 | 0.28", "0.9 | 2.967 | 31.4 | 0.05 | 0.35", "1.4 | 4.171 | 17.5 | 0.14 | 0.45", "2.2 | 5.01 | 5.64 | 0.24 | 0.49", "apart | 5.404 | – | 0.21 | 0.49"]}, "rigid_opening_clean_r2SCAN": {"columns": ["opening_ang", "energy_J_per_m2", "traction_GPa", "gap_eV"], "rows": ["0 | 0.0 | 0.0 | 4.93", "0.25 | 0.578 | 38.1 | 4.64", "0.45 | 1.426 | 44.5 | 4.35", "0.65 | 2.302 | 42.3 | 4.01", "0.9 | 3.273 | 35.0 | 3.47", "1.4 | 4.626 | 19.7 | 2.49", "2.2 | 5.569 | 6.28 | 1.83", "apart | 6.005 | – | 1.73"]}, "notes_on_the_results": {"doubts": ["The clean slab's relaxation reaches its held middle, whose bonds changed by up to 1.4% and whose forces reach 0.5 eV/Å. So a thicker slab may give a lower work."]}, "run_times": ["r²SCAN relaxation of the crystal, in VASP (4 atoms): 196 s on 16 vCPUs (AMD EPYC).", "a search of cuts and their faces on the learned potential PET-MAD (16 atoms): 125 s on 16 vCPUs (AMD EPYC).", "r²SCAN relaxation of a slab, in VASP, 2 runs (16 atoms): 266 to 466 s each on 16 vCPUs (AMD EPYC).", "r²SCAN relaxation of a slab, from a shake, in VASP (16 atoms): 495 s on 16 vCPUs (AMD EPYC).", "a search of faces in a wider cell on the learned potential PET-MAD (64 atoms): 728 s on 16 vCPUs (AMD EPYC).", "r²SCAN relaxation of a slab, in VASP, 6 runs (64 atoms): 514 to 3,445 s each on 32 vCPUs (AMD EPYC).", "r²SCAN relaxation of a slab, from a shake, in VASP, 2 runs (64 atoms): 2,844 to 3,745 s each on 32 vCPUs (AMD EPYC).", "a search of a guest's sites on the learned potential PET-MAD (64 atoms): 463 s on 16 vCPUs (AMD EPYC).", "r²SCAN single point of the closed cell, in VASP, 5 runs (64 atoms): 88 to 1,136 s each on 32 vCPUs (AMD EPYC, Intel Xeon).", "r²SCAN single point of a slab, in VASP, 8 runs (64 atoms): 296 to 6,212 s each on 32 vCPUs (AMD EPYC, Intel Xeon).", "r²SCAN single point of a partly opened cut, in VASP, 18 runs (64 atoms): 334 to 5,228 s each on 32 vCPUs (AMD EPYC, Intel Xeon).", "PBEsol relaxation of the crystal, in VASP (4 atoms): 38 s on 16 vCPUs (AMD EPYC).", "PBEsol single point of the closed cell, in VASP, 2 runs (64 atoms): 258 to 889 s each on 32 vCPUs (AMD EPYC).", "PBEsol single point of a slab, in VASP, 5 runs (64 atoms): 474 to 1,991 s each on 32 vCPUs (AMD EPYC).", "PBEsol single point of a partly opened cut, in VASP, 2 runs (64 atoms): 343 to 1,053 s each on 32 vCPUs (AMD EPYC, Intel Xeon).", "r²SCAN+rVV10 single point of the closed cell, in VASP, 2 runs (64 atoms): 637 to 1,382 s each on 32 vCPUs (AMD EPYC, Intel Xeon).", "r²SCAN+rVV10 single point of a slab, in VASP, 4 runs (64 atoms): 865 to 3,330 s each on 32 vCPUs (AMD EPYC, Intel Xeon).", "r²SCAN+rVV10 single point of a partly opened cut, in VASP, 3 runs (64 atoms): 528 to 2,548 s each on 32 vCPUs (AMD EPYC, Intel Xeon).", "HSE06 single point of the closed cell, in VASP, 2 runs (64 atoms): 988 to 5,811 s each on 32 vCPUs (AMD EPYC).", "HSE06 single point of a slab, in VASP, 2 runs (64 atoms): 2,573 to 3,085 s each on 32 vCPUs (AMD EPYC).", "r²SCAN relaxation of the crystal with its guest, in VASP, 2 runs (64 atoms): 1,289 to 1,598 s each on 32 vCPUs (AMD EPYC).", "r²SCAN relaxation of the crystal with its guest, from a shake, in VASP (64 atoms): 3,938 s on 32 vCPUs (AMD EPYC)."]}